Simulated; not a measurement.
{"series": "Reactions of Zr(N(CH3)2)4 in the gas: exchange at Zr–N(CH3)2", "what_changes": "the other molecule", "about": "These values are gathered from the members' own records, and the series may have further members that aren't given here. A pair of members is compared in the methods that have both. The methods disagree on it if two put it in opposite orders, each by more than any stated margin, and it's otherwise too close to tell if one is within that margin. Signs are counted likewise. A percentage is null where the mean size is within the margin. Agreement between methods doesn't show that they're right.", "quantities": [{"quantity": "the reaction's enthalpy at 298 K, in kJ/mol", "methods_and_checks": ["Single points in def2-TZVPD in PySCF, on ωB97X-D3(BJ) structures (or in a few cases ωB97X-V's) that the learned potential OrbMol-v2 proposed, with harmonic thermal terms. Each is one reaction of free molecules in the gas, which was listed by rule, and the pair may react faster in another way. Against measurements on small molecules, ωB97M-V missed three of our five marks. Its reaction enthalpies are off by 7 kJ/mol on average (8%) in 27 cases with no transition metal, which passed, and by 20 (24%) in 14 with one, which missed. Its 16 rates of abstraction are off threefold on average, which passed. Its 12 other rates are off twentyfold, and their changes between like cases by 106%, which missed. The worst are its only two of transition metals: Ti(NMe2)4 with NH3 is ten million times too slow, for no known reason, and Fe(CO)4 with H2, which changes spin, 20,000 times too fast. Its 20 activation energies are off by 7 kJ/mol (42%), which missed. In that order CCSD(T), which lacks that Ti case, is off by 6%, 16%, elevenfold, eightfold and 21%. Four more cases have no calculated rate. Nearly all the rates are of silanes and germanes, and none is of Mo, W, Ru, Rh or Ir, nor of an exchange between centres, a silylation, an addition to an oxo or a transfer of O."], "members": [{"member": "Zr(N(CH3)2)4 + Al(CH3)3 → Zr(N(CH3)2)3(CH3) + Al(N(CH3)2)(CH3)2", "note": "Its own record has doubts.", "ωB97M-V": 3.7, "PW6B95-D3(BJ)": 4.3, "PBE0-D3(BJ)": 8.0, "r²SCAN-D4": 5.2}, {"member": "Zr(N(CH3)2)4 + AlCl3 → Zr(N(CH3)2)3Cl + Al(N(CH3)2)Cl2", "note": "Its own record has doubts.", "ωB97M-V": -69.5, "PW6B95-D3(BJ)": -71.6, "PBE0-D3(BJ)": -68.5, "r²SCAN-D4": -70.2}, {"member": "Zr(N(CH3)2)4 + AlH3 → ZrH(N(CH3)2)3 + AlH2(N(CH3)2)", "note": "Its own record has doubts.", "ωB97M-V": -7.8, "PW6B95-D3(BJ)": -6.4, "PBE0-D3(BJ)": -3.0, "r²SCAN-D4": -6.9}, {"member": "Zr(N(CH3)2)4 + BH3 → ZrH(N(CH3)2)3 + BH2N(CH3)2", "note": "Its own record has doubts.", "ωB97M-V": -77.1, "PW6B95-D3(BJ)": -78.8, "PBE0-D3(BJ)": -76.0, "r²SCAN-D4": -74.9}, {"member": "Zr(N(CH3)2)4 + CH3OH → Zr(N(CH3)2)3(CH3O) + HN(CH3)2", "note": "Its own record has doubts.", "ωB97M-V": -72.3, "PW6B95-D3(BJ)": -71.1, "PBE0-D3(BJ)": -67.5, "r²SCAN-D4": -71.9}, {"member": "Zr(N(CH3)2)4 + HCOOH → Zr(N(CH3)2)3(HCOO) + HN(CH3)2", "ωB97M-V": -111.3, "PW6B95-D3(BJ)": -109.2, "PBE0-D3(BJ)": -101.8, "r²SCAN-D4": -109.7}, {"member": "Zr(N(CH3)2)4 + HCl → Zr(N(CH3)2)3Cl + HN(CH3)2", "ωB97M-V": -119.8, "PW6B95-D3(BJ)": -123.2, "PBE0-D3(BJ)": -120.4, "r²SCAN-D4": -122.4}, {"member": "Zr(N(CH3)2)4 + HI → Zr(N(CH3)2)3I + HN(CH3)2", "ωB97M-V": -115.6, "PW6B95-D3(BJ)": -122.5, "PBE0-D3(BJ)": -120.5, "r²SCAN-D4": -117.2}, {"member": "Zr(N(CH3)2)4 + N2H4 → Zr(N(CH3)2)3(NH2NH) + HN(CH3)2", "note": "Its own record has doubts.", "ωB97M-V": -29.2, "PW6B95-D3(BJ)": -27.3, "PBE0-D3(BJ)": -24.1, "r²SCAN-D4": -26.4}, {"member": "Zr(N(CH3)2)4 + Si2H6 → Zr(N(CH3)2)3(SiH3) + SiH3N(CH3)2", "ωB97M-V": 28.0, "PW6B95-D3(BJ)": 28.5, "PBE0-D3(BJ)": 32.9, "r²SCAN-D4": 35.6}, {"member": "Zr(N(CH3)2)4 + Si2H6 → ZrH(N(CH3)2)3 + CH3N(CH3)SiH2SiH3", "ωB97M-V": 49.5, "PW6B95-D3(BJ)": 53.4, "PBE0-D3(BJ)": 55.7, "r²SCAN-D4": 57.8}, {"member": "Zr(N(CH3)2)4 + SiH2Cl2 → Zr(N(CH3)2)3Cl + SiH2ClN(CH3)2", "note": "Its own record has doubts.", "ωB97M-V": -100.1, "PW6B95-D3(BJ)": -100.7, "PBE0-D3(BJ)": -98.2, "r²SCAN-D4": -99.7}, {"member": "Zr(N(CH3)2)4 + SiH4 → Zr(N(CH3)2)3(SiH3) + HN(CH3)2", "ωB97M-V": 81.2, "PW6B95-D3(BJ)": 73.3, "PBE0-D3(BJ)": 68.8, "r²SCAN-D4": 78.8}, {"member": "Zr(N(CH3)2)4 + Zn(C2H5)2 → Zr(N(CH3)2)3(C2H5) + Zn(N(CH3)2)(C2H5)", "ωB97M-V": 70.5, "PW6B95-D3(BJ)": 69.6, "PBE0-D3(BJ)": 71.5, "r²SCAN-D4": 69.5}], "agreement": {"margin": 4.0, "all methods": {"on_each_member's_sign": {"agree": 12, "disagree": 0, "too_close_to_tell": 2}, "on_each_pair's_order": {"agree": 86, "disagree": 0, "too_close_to_tell": 5}}, "PW6B95-D3(BJ) against ωB97M-V": {"on_each_member's_sign": {"agree": 13, "disagree": 0, "too_close_to_tell": 1}, "on_each_pair's_order": {"agree": 88, "disagree": 0, "too_close_to_tell": 3}, "mean_difference": -0.85, "mean_absolute_difference_as_percent_of_the_mean_size": 3.8, "mean_absolute_difference_in_changes_between_members_as_percent_of_their_mean_size": 4.5}, "PBE0-D3(BJ) against ωB97M-V": {"on_each_member's_sign": {"agree": 12, "disagree": 0, "too_close_to_tell": 2}, "on_each_pair's_order": {"agree": 87, "disagree": 0, "too_close_to_tell": 4}, "mean_difference": 1.91, "mean_absolute_difference_as_percent_of_the_mean_size": 6.7, "mean_absolute_difference_in_changes_between_members_as_percent_of_their_mean_size": 6.8}, "r²SCAN-D4 against ωB97M-V": {"on_each_member's_sign": {"agree": 13, "disagree": 0, "too_close_to_tell": 1}, "on_each_pair's_order": {"agree": 89, "disagree": 0, "too_close_to_tell": 2}, "mean_difference": 1.24, "mean_absolute_difference_as_percent_of_the_mean_size": 3.6, "mean_absolute_difference_in_changes_between_members_as_percent_of_their_mean_size": 4.3}}}, {"quantity": "the enthalpy of the fastest path's highest saddle over the free reactants at 298 K, in kJ/mol", "methods_and_checks": ["Single points in def2-TZVPD in PySCF, on ωB97X-D3(BJ) structures (or in a few cases ωB97X-V's) that the learned potential OrbMol-v2 proposed, with harmonic thermal terms. Each is one reaction of free molecules in the gas, which was listed by rule, and the pair may react faster in another way. Against measurements on small molecules, ωB97M-V missed three of our five marks. Its reaction enthalpies are off by 7 kJ/mol on average (8%) in 27 cases with no transition metal, which passed, and by 20 (24%) in 14 with one, which missed. Its 16 rates of abstraction are off threefold on average, which passed. Its 12 other rates are off twentyfold, and their changes between like cases by 106%, which missed. The worst are its only two of transition metals: Ti(NMe2)4 with NH3 is ten million times too slow, for no known reason, and Fe(CO)4 with H2, which changes spin, 20,000 times too fast. Its 20 activation energies are off by 7 kJ/mol (42%), which missed. In that order CCSD(T), which lacks that Ti case, is off by 6%, 16%, elevenfold, eightfold and 21%. Four more cases have no calculated rate. Nearly all the rates are of silanes and germanes, and none is of Mo, W, Ru, Rh or Ir, nor of an exchange between centres, a silylation, an addition to an oxo or a transfer of O."], "members": [{"member": "Zr(N(CH3)2)4 + BH3 → ZrH(N(CH3)2)3 + BH2N(CH3)2", "note": "Its own record has doubts.", "ωB97M-V": -86.5, "PW6B95-D3(BJ)": -93.9, "PBE0-D3(BJ)": -91.2, "r²SCAN-D4": -87.9}, {"member": "Zr(N(CH3)2)4 + CH3OH → Zr(N(CH3)2)3(CH3O) + HN(CH3)2", "note": "Its own record has doubts.", "ωB97M-V": -40.7, "PW6B95-D3(BJ)": -35.1, "PBE0-D3(BJ)": -41.0, "r²SCAN-D4": -44.2}, {"member": "Zr(N(CH3)2)4 + N2H4 → Zr(N(CH3)2)3(NH2NH) + HN(CH3)2", "note": "Its own record has doubts.", "ωB97M-V": -22.0, "PW6B95-D3(BJ)": -16.7, "PBE0-D3(BJ)": -20.3, "r²SCAN-D4": -25.6}, {"member": "Zr(N(CH3)2)4 + Si2H6 → Zr(N(CH3)2)3(SiH3) + SiH3N(CH3)2", "ωB97M-V": 38.6, "PW6B95-D3(BJ)": 22.9, "PBE0-D3(BJ)": 36.0, "r²SCAN-D4": 45.6}, {"member": "Zr(N(CH3)2)4 + Si2H6 → ZrH(N(CH3)2)3 + CH3N(CH3)SiH2SiH3", "ωB97M-V": 11.9, "PW6B95-D3(BJ)": 4.0, "PBE0-D3(BJ)": 8.5, "r²SCAN-D4": 16.0}, {"member": "Zr(N(CH3)2)4 + SiH2Cl2 → Zr(N(CH3)2)3Cl + SiH2ClN(CH3)2", "note": "Its own record has doubts.", "ωB97M-V": -45.4, "PW6B95-D3(BJ)": -51.2, "PBE0-D3(BJ)": -42.8, "r²SCAN-D4": -35.8}, {"member": "Zr(N(CH3)2)4 + SiH4 → Zr(N(CH3)2)3(SiH3) + HN(CH3)2", "ωB97M-V": 108.4, "PW6B95-D3(BJ)": 99.3, "PBE0-D3(BJ)": 85.4, "r²SCAN-D4": 90.1}], "agreement": {"margin": 4.0, "all methods": {"on_each_member's_sign": {"agree": 6, "disagree": 0, "too_close_to_tell": 1}, "on_each_pair's_order": {"agree": 20, "disagree": 1}}, "PW6B95-D3(BJ) against ωB97M-V": {"on_each_member's_sign": {"agree": 6, "disagree": 0, "too_close_to_tell": 1}, "on_each_pair's_order": {"agree": 21, "disagree": 0}, "mean_difference": -5.0, "mean_absolute_difference_as_percent_of_the_mean_size": 16.1, "mean_absolute_difference_in_changes_between_members_as_percent_of_their_mean_size": 11.8}, "PBE0-D3(BJ) against ωB97M-V": {"on_each_member's_sign": {"agree": 7, "disagree": 0}, "on_each_pair's_order": {"agree": 20, "disagree": 0, "too_close_to_tell": 1}, "mean_difference": -4.24, "mean_absolute_difference_as_percent_of_the_mean_size": 10.8, "mean_absolute_difference_in_changes_between_members_as_percent_of_their_mean_size": 11.5}, "r²SCAN-D4 against ωB97M-V": {"on_each_member's_sign": {"agree": 7, "disagree": 0}, "on_each_pair's_order": {"agree": 20, "disagree": 1}, "mean_difference": -0.871, "mean_absolute_difference_as_percent_of_the_mean_size": 13.4, "mean_absolute_difference_in_changes_between_members_as_percent_of_their_mean_size": 14.0}}}]}